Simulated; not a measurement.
{"formula": "Ca6CrN5", "space_group": "P6_3/mcm", "property": "effective masses", "method": {"name": "r²SCAN without spin–orbit coupling or phonons, as the bare bands' conductivity masses, averaged over each edge's carriers at 300 K", "program": "The DFT code and BoltzTraP2 26.3.1", "known_error": "We have no test on magnets or on bands as narrow as its electrons' and holes', whose masses depend strongly on the functional, and whose real carriers often hop as small polarons."}, "notes": ["A carrier's mass is the harmonic mean over directions.", "The distance to the next band is the least at one k-point, among the states within 0.1 eV of the edge.", "The masses are averaged over magnetic domains.", "The moments are held in their order, which a real crystal may have lost at 300 K. Another order, even of nearly the same energy, can halve or double a heavy mass.", "The remaining notes are on the crystal's structure and ground state.", "r²SCAN can choose the wrong magnetic order, or give one to a crystal that really has none."], "caution": "Some of these results are doubtful; see the notes after them.", "values": {"electron_mass_mₑ": 4.6, "electron_masses_by_direction_mₑ": {"in the ab plane": 41, "along c": 1.6}, "electron_density_of_states_mass_mₑ": 6.2, "effective_density_of_conduction_states_at_300_K_per_cm3": 3.9e+20, "distance_to_the_next_conduction_band_of_its_spin_eV": 0.0, "hole_mass_mₑ": 32, "hole_masses_by_direction_mₑ": {"in the ab plane": 36, "along c": 27}, "hole_density_of_states_mass_mₑ": 12, "effective_density_of_valence_states_at_300_K_per_cm3": 1e+21, "distance_to_the_next_valence_band_of_its_spin_eV": 0.0}, "structure": {"cell": {"a": 6.223, "c": 12.244}, "sites": [["Ca", "12k", 0.3975, 0, 0.1186], ["Cr", "2a", 0, 0, 0.25], ["N", "4d", "1/3", "2/3", 0], ["N", "6g", 0.7142, 0, 0.25]], "relaxed_in": "r²SCAN", "starting_structure": "a guess, made by putting other elements into another crystal's structure, and relaxing or resizing it with learned potentials"}, "ground_state": {"method": "r²SCAN", "program": "dft", "energy_above_hull_meV_per_atom": 18, "magnetic_order": "antiferromagnetic"}, "notes_on_the_results": {"notes": ["HSE06 puts a band edge in another valley, so the masses may differ from these.", "The gap of these bands, 0.79 eV, is well under HSE06's, 2.02, but HSE06 can overstate the gaps of such compounds, so either may be the nearer.", "The magnetic cell is twice as large as the crystal's primitive cell. That folds the bands, so the next band can be the same one, brought from another wavevector.", "The remaining notes are on the crystal's structure and ground state.", "A distortion to a lower symmetry strains the crystal by up to 0.6% and shifts atoms by up to 0.09 Å, which is averaged out in the structure that is given.", "Without a U, the gap in r²SCAN of a compound with moments on an open d shell can be several times too narrow."]}, "run_times": {"this_property": ["r²SCAN single point with band energies, 5 runs (48 atoms, 54 k-points, spin-polarised): from 68 s (bands at 26 k-points) to 5.9 min (bands at 320 k-points) on 16 vCPUs (AMD EPYC), summing to 18 min.", "BoltzTraP2, band interpolation and Boltzmann transport (48 atoms, 14 bands, 432 irreducible k-points): 3 s on 4 vCPUs (Intel Xeon).", "Together these used 4.9 vCPU-hours."]}}